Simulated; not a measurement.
{"reaction": "AlF3 + BCl3 → AlClF2 + BCl2F", "what": "Exchange of ligands in the gas: F on Al changes places with Cl on the B of BCl3.", "about": "One reaction of two uncharged molecules in the gas. The first is a precursor for atomic layer or chemical vapour deposition, a fragment of one or the product of its earlier exchanges, and the other a co-reactant, etchant, by-product or radical that it may meet. Such reactions run where doses overlap, and are only analogues of those on a surface. The reaction was listed by rule, so the same pair may react faster in another way, and its molecules may never have been made. Each is taken as a monomer, though some, such as BH3 and many of Al's, dimerise. Formulas show which atoms are joined, and no multiple bonds.", "method": {"program": "PySCF 2.15.1, in Gaussian basis sets with density fitting. Elements beyond Kr have scalar-relativistic core potentials, and lighter ones no relativity.", "search": "The learned potential OrbMol-v2 searched each molecule's shapes, conformers and spins. It sought the path from random guesses with the bonds half made, and by drawing the free molecules together, and followed each saddle down on both sides. Isomers of one complex are taken to interconvert freely.", "structures": "The lowest few forms of each molecule and the lowest path's saddles were relaxed in ωB97X-D3(BJ), in def2-TZVP with def2-SVP on C and H. So were that path's intermediates, and the reactants' complex and the deepest one where the potential binds them by over 34 kJ/mol, in one whole spin. That functional also gave the harmonic vibrations (by finite differences), the dipoles, the Mayer bond orders and the Hirshfeld charges, whose free atoms are spherical, spin-restricted Hartree–Fock ones.", "energies": "Single points on those structures in def2-TZVPD, with no counterpoise correction. ωB97M-V is the main method, and each molecule has the spin that is lowest in it. Open shells are unrestricted, and so is a singlet saddle, pair's complex or molecule with a partly filled d shell, where ωB97X-D3(BJ) finds that lower. Those states were tested for stability only in that functional, from which the others start. The d⁰ molecules of Cr, Ru and Os were tested too, unless a doubt says otherwise, but are taken as open shells only where all four functionals prefer that by 8 kJ/mol or more, since exact exchange favours it. Other singlet molecules are restricted and untested. r²SCAN has no exact exchange, and usually puts barriers too low. Spin–orbit coupling is left out, but for the levels of free O, OH and halogen atoms, which are from separate first-order PBE0 runs in our DFT code.", "CCSD(T)": "On restricted Hartree–Fock orbitals with a frozen core, in def2-TZVPP, plus MP2's change on going to def2-QZVPP. It isn't extrapolated to a complete basis. Transition metals' outer s and p shells, and the d shells of Ga to Br and In to I, are correlated in these valence bases with no counterpoise correction, which overbinds their saddles and complexes (by up to 26 kJ/mol, or 39%, in a few tests in MP2).", "thermal_terms": "Ideal gases at 1 bar, of rigid rotors with unscaled harmonic vibrations, each in one conformer. The entropy of modes under about 100 cm⁻¹ is damped by Grimme's formula. All the methods share these terms.", "rates": "Transition-state theory from the free reactants over each saddle, with Eckart's tunnelling. That is in series with their meeting, as hard spheres 5 Å across, and with the products' parting, by detailed balance with such a meeting (or for a single product, with its falling apart at kT/h). They're forward rates, in the limit of high pressure, with any complex in a steady state. An error of 10 kJ/mol changes one eightfold at 300 °C. The shared entropies' error can be tenfold too, and isn't in the spread."}, "known_errors": ["Against measurements on small molecules, ωB97M-V missed three of our five marks. Its reaction enthalpies are off by 7 kJ/mol on average (8%) in 27 cases with no transition metal, which passed, and by 20 (24%) in 14 with one, which missed. Its 16 rates of abstraction are off threefold on average, which passed. Its 12 other rates are off twentyfold, and their changes between like cases by 106%, which missed. The worst are its only two of transition metals: Ti(NMe2)4 with NH3 is ten million times too slow, for no known reason, and Fe(CO)4 with H2, which changes spin, 20,000 times too fast. Its 20 activation energies are off by 7 kJ/mol (42%), which missed. In that order CCSD(T), which lacks that Ti case, is off by 6%, 16%, elevenfold, eightfold and 21%. Four more cases have no calculated rate. Nearly all the rates are of silanes and germanes, and none is of Mo, W, Ru, Rh or Ir, nor of an exchange between centres, a silylation, an addition to an oxo or a transfer of O.", "In 47 random cases with a rate, most of them small, a separate search from other random starts gave one over ten times higher in 1 (2%), by 300,000 times, and over ten times lower in 2.", "DFT refines only the potential's lowest saddle for a stage, unless that fails. "], "molecules": {"AlF3": {"spin": "singlet", "reacting_bonds": ["Al–F 1.64 Å, order 1.15"], "charges_e": ["Al +0.86"], "dipole_D": 0.0, "symmetry_number": 6}, "BCl3": {"spin": "singlet", "reacting_bonds": ["B–Cl 1.74 Å, order 1.33"], "charges_e": ["B +0.16"], "dipole_D": 0.0, "symmetry_number": 6}, "AlClF2": {"spin": "singlet", "reacting_bonds": ["Al–Cl 2.06 Å, order 1.27"], "charges_e": ["Al +0.75"], "dipole_D": 0.44, "symmetry_number": 2}, "BCl2F": {"spin": "singlet", "reacting_bonds": ["B–F 1.32 Å, order 1.27"], "charges_e": ["B +0.25"], "dipole_D": 0.28, "symmetry_number": 2}}, "reaction_enthalpy_at_298_K_kJ_mol": {"ωB97M-V": -39.2, "PW6B95-D3(BJ)": -38.2, "PBE0-D3(BJ)": -37.2, "r²SCAN-D4": -38.7, "CCSD(T)": -33.6, "range": "5.6 kJ/mol, 15% of their mean size", "signs": "agree"}, "of_which_zero_point_kJ_mol": 1.5, "reaction_entropy_at_298_K_J_mol_K": 19.1, "ωB97M-V_reaction_free_energy_at_1_bar_kJ_mol": {"100 °C": -46.3, "200 °C": -48.1, "300 °C": -50.0, "400 °C": -51.8}, "paths": [{"whole_spin": "singlet", "tries": 64, "path": "The lowest found. A lower one may exist.", "stages": [{"no_barrier": "On the potential the free reactants can fall together into an intermediate with both the old and the new bonds with no barrier. ωB97X-D3(BJ) single points at 21 places on that approach, from +0 to -86 kJ/mol over those molecules in their lowest spins, show none over 4 kJ/mol, though one between two of them wouldn't show, and that functional and basis tend to bind more than ωB97M-V does."}, {"no_barrier": "On the potential the free products can fall together into an intermediate with both the old and the new bonds with no barrier. ωB97X-D3(BJ) single points at 16 places on that approach, from +0 to -42 kJ/mol over those molecules in their lowest spins, show none over 4 kJ/mol, though one between two of them wouldn't show, and that functional and basis tend to bind more than ωB97M-V does."}], "lowest_complexes_found": [{"what": "the products' complex", "enthalpy_over_the_free_reactants_at_298_K_kJ_mol": {"ωB97M-V": -114.9, "PW6B95-D3(BJ)": -113.2, "PBE0-D3(BJ)": -113.2, "r²SCAN-D4": -118.1, "range": "4.9 kJ/mol, 4% of their mean size", "signs": "agree"}, "entropy_at_298_K_J_mol_K": -147.9, "parting": ["Al–F 3.51 Å, order 0.00", "B–Cl 4.13 Å, order 0.00"], "forming": ["Al–Cl 2.07 Å, order 1.26", "B–F 1.32 Å, order 1.29"], "other_bonds_between_the_two": ["Al–Cl 2.21 Å, order 0.79", "F–B 1.50 Å, order 0.69"], "charge_on_the_first_reactants_atoms_e": 0.04}, {"what": "an intermediate with both the old and the new bonds", "enthalpy_over_the_free_reactants_at_298_K_kJ_mol": {"ωB97M-V": -71.0, "PW6B95-D3(BJ)": -69.0, "PBE0-D3(BJ)": -70.1, "r²SCAN-D4": -73.2, "range": "4.2 kJ/mol, 6% of their mean size", "signs": "agree"}, "entropy_at_298_K_J_mol_K": -153.4, "parting": ["Al–F 1.83 Å, order 0.58", "B–Cl 2.06 Å, order 0.68"], "forming": ["Al–Cl 2.21 Å, order 0.79", "B–F 1.51 Å, order 0.69"], "charge_on_the_first_reactants_atoms_e": -0.02}]}], "rates": {"no_saddle": "The methods enter only by the reaction's free energy, so their agreement says nothing of the rate's error.", "°C": [100, 200, 300, 400], "log10_rate_constant_cm3_per_molecule_and_s": {"hard spheres": [-9.5, -9.4, -9.4, -9.4]}, "ωB97M-V_log10_chance_per_collision": [0.0, 0.0, 0.0, 0.0], "ωB97M-V_limited_at_300_°C_by": "the reactants' meeting, so this is only a ceiling, and the need to line up can make the real rate far lower"}, "run_times": ["search over shapes, conformers and spins, with the learned potential OrbMol-v2, 4 runs (4 atoms): 11 to 13 s each on 4 vCPUs (AMD EPYC).", "ωB97X-D3(BJ) relaxations and vibrations, and single points in four functionals, in PySCF, 4 runs (4 atoms): 55 to 66 s each on 4 vCPUs (AMD EPYC).", "search for a reaction's path, with the learned potential OrbMol-v2 (8 atoms): 125 s on 16 vCPUs (AMD EPYC).", "ωB97X-D3(BJ) single points along a path, in PySCF, 2 runs (8 atoms): 197 to 264 s each on 8 vCPUs (AMD EPYC).", "ωB97X-D3(BJ) relaxation of a complex, its vibrations, and single points in four functionals, in PySCF, 3 runs (8 atoms): 493 to 882 s each on 8 vCPUs (AMD EPYC, Intel Xeon).", "CCSD(T) in a triple-zeta basis, and MP2 in that and a quadruple-zeta one, in PySCF, 4 runs (4 atoms): 43 to 63 s each on 4 vCPUs (AMD EPYC)."]}